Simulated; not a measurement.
{"series": "Single impacts of Ar on bare Ge(100), with buckled dimers (p(2×2)), along the normal, aimed at point 1 of an evenly scattered sequence", "what_changes": "the impact's energy", "about": "These values are gathered from the members' own records, and the series may have further members that aren't given here. A pair of members is compared in the methods that have both. The methods disagree on it if two put it in opposite orders, each by more than any stated margin, and it's otherwise too close to tell if one is within that margin. Signs are counted likewise. A percentage is null where the mean size is within the margin. Agreement between methods doesn't show that they're right.", "quantities": [{"quantity": "the share of its energy that the projectile takes away, in %", "methods_and_checks": ["Each value is from one trajectory of a neutral atom into a slab at rest, by Born–Oppenheimer dynamics in VASP in the functional that is named. It hasn't been checked against measurements. The periodic cells are small, which can change what leaves and the damage. Such cells were tested against much larger ones with Ar, on a learned potential. Where either cell lost an atom off its top, both lost as many in about 70%. The counts of broken bonds differed by 28% of their mean. Bonds are judged by distance."], "members": [{"member": "15 eV", "note": "In r²SCAN: The Ar is reflected, and keeps 3.91 eV (26.1% of its energy). Nothing else leaves within 549 fs. No bond is left broken or new.", "r²SCAN": 26.1}, {"member": "25 eV", "note": "In r²SCAN: The Ar is reflected, and keeps 2.50 eV (10.0% of its energy). Nothing else leaves within 544 fs. Once relaxed, atoms of the slab that have moved by over 1 Å: 5 Ge (the deepest began 1.6 Å beneath the host's top). The furthest move is 3.51 Å. Bonds between its remaining atoms that are broken: 6 Ge–Ge. New ones: 10 Ge–Ge (2.35 to 2.89 Å). Its own record lists a doubt.", "r²SCAN": 10.0}, {"member": "50 eV", "note": "In r²SCAN: The Ar is reflected, and keeps 0.94 eV (1.9% of its energy). Nothing else leaves within 562 fs. Once relaxed, atoms of the slab that have moved by over 1 Å: 19 Ge (the deepest began 4.4 Å beneath the host's top), of which 6 took a like atom's place. The furthest move is 4.69 Å. Bonds between its remaining atoms that are broken: 27 Ge–Ge. New ones: 36 Ge–Ge (2.45 to 2.99 Å). Its own record lists a doubt.", "r²SCAN": 1.9}]}, {"quantity": "the projectile's greatest depth beneath the host's highest atom, in Å", "methods_and_checks": ["Each value is from one trajectory of a neutral atom into a slab at rest, by Born–Oppenheimer dynamics in VASP in the functional that is named. It hasn't been checked against measurements."], "members": [{"member": "15 eV", "r²SCAN": 0.99}, {"member": "25 eV", "note": "Its own record lists a doubt.", "r²SCAN": 1.75}, {"member": "50 eV", "note": "Its own record lists a doubt.", "r²SCAN": 3.55}]}, {"quantity": "the greatest kinetic energy of any of the slab's atoms, in eV", "methods_and_checks": ["Each value is from one trajectory of a neutral atom into a slab at rest, by Born–Oppenheimer dynamics in VASP in the functional that is named. It hasn't been checked against measurements."], "members": [{"member": "15 eV", "r²SCAN": 3.24}, {"member": "25 eV", "note": "Its own record lists a doubt.", "r²SCAN": 6.21}, {"member": "50 eV", "note": "Its own record lists a doubt.", "r²SCAN": 12.53}]}, {"quantity": "the potential energy at the step with the greatest force on the projectile, in eV", "methods_and_checks": ["Single points in VASP on structures from one r²SCAN trajectory for each member, counted from the slab at rest and the projectile far away. All the methods share those structures, and what an impact leaves is partly chance, so their agreement doesn't make a jump between members a trend. No such energy has been checked against a measurement."], "members": [{"member": "15 eV", "r²SCAN": 7.33, "r²SCAN+rVV10": 7.13, "PBEsol": 6.7, "RPBE": 7.82}, {"member": "25 eV", "note": "Its own record lists a doubt.", "r²SCAN": 11.21, "r²SCAN+rVV10": 11.0, "PBEsol": 10.38, "RPBE": 11.7}, {"member": "50 eV", "note": "Its own record lists a doubt.", "r²SCAN": 18.8, "r²SCAN+rVV10": 18.59, "PBEsol": 17.77, "RPBE": 19.29}], "agreement": {"margin": 0.2, "all methods": {"on_each_member's_sign": {"agree": 3, "disagree": 0}, "on_each_pair's_order": {"agree": 3, "disagree": 0}}, "r²SCAN+rVV10 against r²SCAN": {"on_each_member's_sign": {"agree": 3, "disagree": 0}, "on_each_pair's_order": {"agree": 3, "disagree": 0}, "mean_difference": -0.207, "mean_absolute_difference_as_percent_of_the_mean_size": 1.7, "mean_absolute_difference_in_changes_between_members_as_percent_of_their_mean_size": 0.1}, "PBEsol against r²SCAN": {"on_each_member's_sign": {"agree": 3, "disagree": 0}, "on_each_pair's_order": {"agree": 3, "disagree": 0}, "mean_difference": -0.83, "mean_absolute_difference_as_percent_of_the_mean_size": 6.7, "mean_absolute_difference_in_changes_between_members_as_percent_of_their_mean_size": 3.5}, "RPBE against r²SCAN": {"on_each_member's_sign": {"agree": 3, "disagree": 0}, "on_each_pair's_order": {"agree": 3, "disagree": 0}, "mean_difference": 0.49, "mean_absolute_difference_as_percent_of_the_mean_size": 3.9, "mean_absolute_difference_in_changes_between_members_as_percent_of_their_mean_size": 0.0}}}, {"quantity": "the lasting energy of the relaxed slab and of all that left it, in eV", "methods_and_checks": ["Single points in VASP on structures from one r²SCAN trajectory for each member, counted from the slab at rest and the projectile far away. All the methods share those structures, and what an impact leaves is partly chance, so their agreement doesn't make a jump between members a trend. No such energy has been checked against a measurement. The periodic cells are small, which can change what leaves and the damage. Such cells were tested against much larger ones with Ar, on a learned potential. Where either cell lost an atom off its top, both lost as many in about 70%. The counts of broken bonds differed by 28% of their mean. Bonds are judged by distance."], "members": [{"member": "15 eV", "note": "No bond is left broken or new."}, {"member": "25 eV", "note": "One k-point couples the damage to its periodic images, so each method's value includes +1.15 eV, by which a shifted 2×2 mesh changes r²SCAN's on the same structures. Its own record lists a doubt.", "r²SCAN": 4.53, "r²SCAN+rVV10": 4.62, "PBEsol": 3.93, "RPBE": 3.37}, {"member": "50 eV", "note": "One k-point couples the damage to its periodic images, so each method's value includes +2.31 eV, by which a shifted 2×2 mesh changes r²SCAN's on the same structures. Its own record lists a doubt.", "r²SCAN": 10.8, "r²SCAN+rVV10": 10.9, "PBEsol": 8.95, "RPBE": 8.12}], "agreement": {"margin": 0.3, "all methods": {"on_each_member's_sign": {"agree": 2, "disagree": 0}, "on_each_pair's_order": {"agree": 1, "disagree": 0}}, "r²SCAN+rVV10 against r²SCAN": {"on_each_member's_sign": {"agree": 2, "disagree": 0}, "on_each_pair's_order": {"agree": 1, "disagree": 0}, "mean_difference": 0.095, "mean_absolute_difference_as_percent_of_the_mean_size": 1.2, "mean_absolute_difference_in_changes_between_members_as_percent_of_their_mean_size": 0.2}, "PBEsol against r²SCAN": {"on_each_member's_sign": {"agree": 2, "disagree": 0}, "on_each_pair's_order": {"agree": 1, "disagree": 0}, "mean_difference": -1.23, "mean_absolute_difference_as_percent_of_the_mean_size": 16.0, "mean_absolute_difference_in_changes_between_members_as_percent_of_their_mean_size": 19.9}, "RPBE against r²SCAN": {"on_each_member's_sign": {"agree": 2, "disagree": 0}, "on_each_pair's_order": {"agree": 1, "disagree": 0}, "mean_difference": -1.92, "mean_absolute_difference_as_percent_of_the_mean_size": 25.0, "mean_absolute_difference_in_changes_between_members_as_percent_of_their_mean_size": 24.2}}}]}